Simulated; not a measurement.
{"formula": "BaSc4Si5O17", "space_group": "P2_1/m", "property": "Bader charges", "method": {"name": "r²SCAN, with Bader's analysis of the density", "program": "our DFT code", "known_error": "In our tests on over 100 crystals, our DFT code's and VASP's mean charges of an element differed by 0.01 e in the median, and by about 0.3 e at most, in perchlorates, where our DFT code's match a calculation with all the electrons."}, "notes": ["Sites are numbered by element in the order of the structure's list, and are given only where an element's atoms differ by 0.05 e or more.", "A Bader charge is not an oxidation state: in a salt it's usually smaller, and in an alloy it also counts how the atoms share the space.", "Our own script averages the atoms' charges, and gives any maximum of the density on a bond between two like atoms of a non-metal or metalloid to those atoms.", "The remaining notes are on the crystal's structure and ground state.", "The gap in r²SCAN is typically 20 to 30% too narrow, by our tests."], "structure": {"cell": {"a": 5.311, "b": 19.442, "c": 6.601, "beta": 107.36}, "sites": [["Ba", "2e", 0.2332, 0.25, 0.3081], ["Sc", "4f", 0.3062, 0.0372, 0.6131], ["Sc", "4f", 0.3615, 0.6597, 0.0348], ["Si", "2e", 0.0568, 0.25, 0.7724], ["Si", "4f", 0.1976, 0.063, 0.0885], ["Si", "4f", 0.2343, 0.6319, 0.5065], ["O", "2a", 0, 0, 0], ["O", "2e", 0.3616, 0.25, 0.9154], ["O", "2e", 0.8431, 0.25, 0.9033], ["O", "4f", 0.0145, 0.1833, 0.616], ["O", "4f", 0.0251, 0.1303, 0.0968], ["O", "4f", 0.0898, 0.5596, 0.5221], ["O", "4f", 0.3743, 0.0746, 0.9253], ["O", "4f", 0.3768, 0.6687, 0.73], ["O", "4f", 0.386, 0.036, 0.3191], ["O", "4f", 0.4296, 0.6274, 0.3568]], "relaxed_in": "r²SCAN", "starting_structure": "a guess, made by putting other elements into another crystal's structure, and relaxing or resizing it with learned potentials"}, "values": {"mean_charges_e": {"Ba": 1.66, "Sc": 2.17, "Si": 3.33, "O": -1.59}, "charges_of_unlike_sites_e": {"O1": -1.71, "O2": -1.58, "O3": -1.58, "O4": -1.7, "O5": -1.57, "O6": -1.55, "O7": -1.55, "O8": -1.57, "O9": -1.55, "O10": -1.57}, "mean_basin_volumes_Å3": {"Ba": 23.7, "Sc": 8.8, "Si": 2.7, "O": 14.9}}, "ground_state": {"method": "r²SCAN", "program": "our DFT code", "energy_above_hull_meV_per_atom": 0, "magnetic_order": "none"}, "run_times": {"this_property": ["Our DFT code, r²SCAN single point with Bader charges (54 atoms, 60 k-points): 64 s on 16 vCPUs (AMD EPYC)."]}}